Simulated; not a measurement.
{"title": "Ordered monolayers of R–PO(OH)₂ (R = dodecyl) on bare Rh(111)", "method": "Plane-wave PAW DFT in VASP 6.6.1, at 0 K with no vibrations. rev-vdW-DF2 relaxed the structures, and r²SCAN+rVV10, optB88-vdW and BEEF-vdW are single points on those. The three vdW-DFs use VASP's recommended PAW datasets at 500 eV, and r²SCAN+rVV10 harder ones at 600 eV. The single points have real-space projectors, a dipole correction and on a metal a finer mesh of k-points than the relaxations. Smearing is Gaussian, of 0.15 eV on a metal and otherwise 0.03, and energies are extrapolated to none. At each density, rigid molecules with extended chains were packed from random starts, the learned potential PET-MAD-S with D3 relaxed and varied the best of those, and DFT relaxed the lowest few. The free molecule is the lowest of up to four conformers, with its chain extended. A second search on the potential began from the lowest arrangements of the heads and their protons that it had found with ethyl tails.", "known_errors": "This kind of calculation missed our marks against measured monolayers, each of which was compared at its measured density, or else at the one with the lowest energy per molecule. For 33 layers the change of work function was off by 0.5 to 0.6 eV (69 to 87%, by the functional), mostly too negative, which is about as poor as guessing one value. Only 8 of those were measured from a clean face, and there rev-vdW-DF2 was off by 0.4 eV (56%). The tilts of 22 were off by 23° (109%), mostly too large. The thicknesses of 13 were off by 18%, and the densities of 18 by 19%, both mostly too small. The energies are unchecked. A second, harder search of 55 random layers found a packing over 0.1 eV lower for 3 of them, by up to 0.3 eV (16%). It moved their changes of work function, which depend strongly on the packing, by about 0.14 eV (12%) on average, and by up to 1.6 eV. Finer k-points moved 16 layers' energies by at most 0.02 eV (0.3% on average). The layer is a perfect crystal with at most three molecules in its cell, on a flat face. So small a cell can space the heads unevenly, which overstates a layer's crowding. A real layer has disordered chains, domains and pinholes, and may rebuild the face, as thiolates do on Cu, Ag and Au by binding adatoms. The search started from the stated form of the head, with acidic protons free to move, so another form may be lower. No barrier to forming the layer, or to its falling apart, was calculated. The energies leave out the entropy that a gas loses on binding, and any solvent, so they don't by themselves say which density forms. ", "face": {"name": "bare Rh(111)", "made": "The slab was cut from the bulk crystal, with 4 atomic layers. The lowest 2 are held at the bulk's places. It keeps the lattice constants of r²SCAN+rVV10, and was relaxed again in each layer's own cell.", "caveat": "In r²SCAN+rVV10 this slab is slightly lower with weak magnetic moments, which are probably an artefact of the functional."}, "molecule": {"formula": "C₁₂H₂₇O₃P", "smiles": "OP(=O)(O)CCCCCCCCCCCC", "R": "dodecyl"}, "equation": "R–PO(OH)₂ → RPO₃H* + ½ H₂", "notation": "* marks what is on the face, and a negative energy is downhill from the clean face and the gas. A tilt is from the face's normal, and the thickness runs from the clean face's highest atom to each molecule's highest, both other than H, and is averaged over the cell's molecules. The change of work function is that of the vacuum level over the face, against that under the slab.", "layers": [{"molecules_per_nm²": 4.6, "area_per_molecule_Å²": 21.7, "molecules_in_the_cell": 2, "k_points": "5×9", "energy_of_the_equation_per_molecule_eV": {"rev-vdW-DF2": -2.41, "r²SCAN+rVV10": -2.69, "optB88-vdW": -2.95, "BEEF-vdW": -1.72}, "energy_per_area_in_rev-vdW-DF2_eV_per_nm²": -11.1, "change_of_work_function_eV": {"rev-vdW-DF2": -1.55, "r²SCAN+rVV10": -1.45, "optB88-vdW": -1.5, "BEEF-vdW": -1.32}, "work_function_of_the_clean_slab_eV": {"rev-vdW-DF2": 5.46, "r²SCAN+rVV10": 5.25, "optB88-vdW": 5.47, "BEEF-vdW": 5.36}, "tilt_of_each_tail_degrees": [37, 36], "thickness_Å": 15.7, "gauche_bonds_within_the_cell's_tails": 0, "each_molecule's_bonds_to_the_face_Å": ["O–Rh 2.10, O–Rh 2.13", "O–Rh 2.11, O–Rh 2.15"], "packings_relaxed_with_the_potential": 240, "DFT's_other_packings_above_it_eV_per_molecule": [0.04, 0.1, 0.12, 0.13]}, {"molecules_per_nm²": 4.02, "area_per_molecule_Å²": 24.9, "molecules_in_the_cell": 1, "k_points": "8×9", "energy_of_the_equation_per_molecule_eV": {"rev-vdW-DF2": -2.4, "r²SCAN+rVV10": -2.7, "optB88-vdW": -2.92, "BEEF-vdW": -1.7}, "energy_per_area_in_rev-vdW-DF2_eV_per_nm²": -9.6, "change_of_work_function_eV": {"rev-vdW-DF2": -1.88, "r²SCAN+rVV10": -1.8, "optB88-vdW": -1.84, "BEEF-vdW": -1.68}, "work_function_of_the_clean_slab_eV": {"rev-vdW-DF2": 5.46, "r²SCAN+rVV10": 5.25, "optB88-vdW": 5.47, "BEEF-vdW": 5.37}, "tilt_of_each_tail_degrees": [46], "thickness_Å": 13.9, "gauche_bonds_within_the_cell's_tails": 0, "each_molecule's_bonds_to_the_face_Å": ["O–Rh 2.12, O–Rh 2.15"], "packings_relaxed_with_the_potential": 237, "DFT's_other_packings_above_it_eV_per_molecule": [0.12, 0.14, 0.17]}, {"molecules_per_nm²": 3.22, "area_per_molecule_Å²": 31.1, "molecules_in_the_cell": 1, "k_points": "6×9", "energy_of_the_equation_per_molecule_eV": {"rev-vdW-DF2": -2.38, "r²SCAN+rVV10": -2.64, "optB88-vdW": -2.87, "BEEF-vdW": -1.85}, "energy_per_area_in_rev-vdW-DF2_eV_per_nm²": -7.7, "change_of_work_function_eV": {"rev-vdW-DF2": -1.41, "r²SCAN+rVV10": -1.34, "optB88-vdW": -1.36, "BEEF-vdW": -1.22}, "work_function_of_the_clean_slab_eV": {"rev-vdW-DF2": 5.46, "r²SCAN+rVV10": 5.26, "optB88-vdW": 5.47, "BEEF-vdW": 5.37}, "tilt_of_each_tail_degrees": [53], "thickness_Å": 12.3, "gauche_bonds_within_the_cell's_tails": 0, "each_molecule's_bonds_to_the_face_Å": ["O–Rh 2.11, O–Rh 2.14"], "packings_relaxed_with_the_potential": 239, "DFT's_other_packings_above_it_eV_per_molecule": [0.0, 0.11]}], "between_the_densities": {"molecules_per_nm²_with_the_lowest_energy_per_molecule": {"rev-vdW-DF2": 4.6, "r²SCAN+rVV10": 4.02, "optB88-vdW": 4.6, "BEEF-vdW": 3.22}, "one_density_is_within_0.05_eV_of_the_lowest_in_every_method": false, "energy_of_each_added_molecule_eV": {"from 3.22 to 4.02 per nm²": {"rev-vdW-DF2": -2.4, "r²SCAN+rVV10": -2.9, "optB88-vdW": -3.1, "BEEF-vdW": -1.1}, "from 4.02 to 4.60 per nm²": {"rev-vdW-DF2": -2.5, "r²SCAN+rVV10": -2.6, "optB88-vdW": -3.2, "BEEF-vdW": -1.9}}, "note": "An added molecule's energy is a small difference between two layers, which magnifies their errors several times."}, "structure_of_one_layer": {"molecules_per_nm²": 4.6, "cell_Å": [[-6.696, -6.959, 0.0], [4.018, -2.32, 0.0], [0.0, 0.0, 42.0]], "atoms_Å": ["Rh 2.68 -3.09 1.00 held", "Rh 0.00 -1.55 3.19 held", "Rh 1.34 -2.32 5.33", "Rh 2.67 -3.11 7.48", "Rh 0.00 -3.09 1.00 held", "Rh 1.34 -3.87 3.19 held", "Rh -1.34 -2.32 5.34", "Rh -0.00 -3.09 7.47", "Rh -2.68 -7.73 1.00 held", "Rh -5.36 -6.19 3.19 held", "Rh -4.02 -6.96 5.37", "Rh -2.68 -7.74 7.58", "Rh 1.34 -0.77 1.00 held", "Rh 2.68 -1.55 3.19 held", "Rh 0.01 0.01 5.38", "Rh 1.32 -0.80 7.54", "Rh -1.34 -5.41 1.00 held", "Rh 0.00 -6.19 3.19 held", "Rh -2.67 -4.63 5.40", "Rh -1.34 -5.43 7.60", "Rh -4.02 -5.41 1.00 held", "Rh -2.68 -6.19 3.19 held", "Rh -1.34 -6.96 5.38", "Rh -4.02 -5.42 7.51", "Rh -2.68 -3.09 1.00 held", "Rh -1.34 -3.87 3.19 held", "Rh -0.00 -4.65 5.36", "Rh -2.66 -3.08 7.58", "O -2.81 -7.84 9.71", "P -4.19 -7.70 10.38", "O -5.37 -8.27 9.57", "O -4.49 -6.17 10.71", "C -4.07 -8.58 11.94", "C -5.31 -8.50 12.84", "C -5.18 -9.45 14.03", "C -6.44 -9.56 14.89", "C -6.26 -10.57 16.02", "C -7.48 -10.74 16.93", "C -7.25 -11.78 18.02", "C -8.42 -11.96 18.98", "C -8.15 -13.00 20.07", "C -9.30 -13.18 21.06", "C -8.98 -14.18 22.16", "C -10.13 -14.36 23.16", "H -5.38 -5.84 10.35", "H -3.87 -9.63 11.65", "H -3.17 -8.22 12.46", "H -6.20 -8.78 12.25", "H -5.46 -7.47 13.19", "H -4.32 -9.14 14.66", "H -4.92 -10.46 13.65", "H -7.29 -9.85 14.26", "H -6.69 -8.57 15.32", "H -5.39 -10.28 16.64", "H -6.00 -11.56 15.58", "H -8.36 -11.02 16.32", "H -7.73 -9.76 17.39", "H -6.35 -11.50 18.60", "H -7.01 -12.75 17.55", "H -9.33 -12.25 18.41", "H -8.67 -10.99 19.45", "H -7.23 -12.70 20.62", "H -7.91 -13.97 19.60", "H -10.21 -13.50 20.51", "H -9.55 -12.20 21.51", "H -8.73 -15.16 21.71", "H -8.07 -13.86 22.70", "H -9.88 -15.10 23.94", "H -11.05 -14.69 22.66", "H -10.36 -13.40 23.67", "O 1.38 -4.95 9.68", "P 0.02 -4.95 10.44", "O -1.13 -5.62 9.69", "O -0.41 -3.47 10.83", "C 0.37 -5.78 11.99", "C -0.82 -5.99 12.94", "C -0.46 -6.96 14.06", "C -1.59 -7.20 15.06", "C -1.24 -8.24 16.12", "C -2.37 -8.48 17.13", "C -2.04 -9.53 18.19", "C -3.16 -9.75 19.19", "C -2.83 -10.80 20.26", "C -3.95 -11.01 21.27", "C -3.61 -12.04 22.35", "C -4.73 -12.24 23.37", "H -1.25 -3.13 10.36", "H 0.78 -6.76 11.69", "H 1.18 -5.22 12.49", "H -1.68 -6.38 12.37", "H -1.14 -5.02 13.36", "H 0.44 -6.60 14.60", "H -0.16 -7.93 13.61", "H -2.50 -7.52 14.52", "H -1.86 -6.24 15.55", "H -0.33 -7.93 16.66", "H -0.99 -9.20 15.63", "H -3.29 -8.78 16.59", "H -2.62 -7.52 17.63", "H -1.12 -9.23 18.73", "H -1.79 -10.49 17.69", "H -4.08 -10.06 18.65", "H -3.41 -8.79 19.69", "H -1.91 -10.50 20.79", "H -2.59 -11.76 19.76", "H -4.88 -11.32 20.75", "H -4.19 -10.04 21.76", "H -3.38 -13.01 21.86", "H -2.68 -11.74 22.86", "H -4.47 -13.00 24.12", "H -5.67 -12.55 22.88", "H -4.94 -11.30 23.91"]}, "run_times": ["rev-vdW-DF2 relaxation of a molecule in VASP, with the learned potential PET-MAD-S choosing the steps, 4 runs (43 atoms): 391 to 605 s each on 32 vCPUs (AMD EPYC, Intel Xeon).", "single points of a molecule in VASP, in rev-vdW-DF2, optB88-vdW, BEEF-vdW (43 atoms): 412 s on 32 vCPUs (AMD EPYC).", "single points of a molecule in VASP, in r²SCAN+rVV10 (43 atoms): 683 s on 32 vCPUs (AMD EPYC).", "rev-vdW-DF2 relaxation of a molecule in VASP, with the learned potential PET-MAD-S choosing the steps (2 atoms): 160 s on 8 vCPUs (AMD EPYC).", "single points of a molecule in VASP, in rev-vdW-DF2, optB88-vdW, BEEF-vdW (2 atoms): 206 s on 8 vCPUs (AMD EPYC).", "single points of a molecule in VASP, in r²SCAN+rVV10 (2 atoms): 183 s on 8 vCPUs (AMD EPYC).", "search over packings with the learned potential PET-MAD-S and D3, 6 runs (52 to 112 atoms): 280 to 1,119 s each on 32 vCPUs (AMD EPYC, Intel Xeon).", "rev-vdW-DF2 relaxation in VASP, with the learned potential PET-MAD-S choosing the steps, 12 runs (58 to 112 atoms): 1,072 to 8,327 s each on 32 vCPUs (AMD EPYC, Intel Xeon).", "rev-vdW-DF2 relaxation in VASP, with the learned potential PET-MAD-S choosing the steps, 7 runs (16 to 28 atoms): 621 to 4,140 s each on 16 vCPUs (AMD EPYC, Intel Xeon).", "single points in VASP, in rev-vdW-DF2, optB88-vdW, BEEF-vdW, 4 runs (58 to 112 atoms): 2,791 to 11,195 s each on 32 vCPUs (AMD EPYC, Intel Xeon).", "single points in VASP, in r²SCAN+rVV10, 6 runs (16 to 112 atoms): 2,300 to 14,069 s each on 32 vCPUs (AMD EPYC, Intel Xeon).", "single points in VASP, in rev-vdW-DF2, with spin, 3 runs (58 to 112 atoms): 547 to 2,315 s each on 32 vCPUs (AMD EPYC).", "single points in VASP, in rev-vdW-DF2, optB88-vdW, BEEF-vdW, 4 runs (16 to 28 atoms): 2,597 to 6,991 s each on 16 vCPUs (AMD EPYC, Intel Xeon).", "search over packings with the learned potential PET-MAD-S and D3, 12 runs (28 to 62 atoms): 192 to 708 s each on 16 vCPUs (AMD EPYC, Intel Xeon)."]}